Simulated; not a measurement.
{"series": "Core-level shifts of the host's atoms around a guest on a site of Ga next to Sn on a site of Ga in β-Ga₂O₃", "what_changes": "the guest and the charge, and with them at times the shape or the kind of site", "about": "These values are gathered from the members' own records, and the series may have further members that aren't given here. A pair of members is compared in the methods that have both. The methods disagree on it if two put it in opposite orders, each by more than any stated margin, and it's otherwise too close to tell if one is within that margin. Signs are counted likewise. A percentage is null where the mean size is within the margin. Agreement between methods doesn't show that they're right.", "quantities": [{"quantity": "the O 1s shift of any O that is bonded to H, or else of the defect's own O, or else of the one whose bonds it changes most, or if our count of bonds finds none, of the one within 5.5 Å that has the largest initial-state shift, against its own site in the perfect crystal (or, if it's on none, the mean of the sites), in eV", "methods_and_checks": ["Each is a ΔSCF shift in VASP, with a whole core hole, on r²SCAN's structure in a cell of 170 sites, and is positive for a higher binding energy. A small v is a vacancy. This method missed its lab check: r²SCAN's shifts of hosts' atoms were a mean 56% off those measured for the same bonds at surfaces, at interfaces and in films, mostly too large at charged defects and too small at neutral ones, and its shifts of guests were 89% off. That of Si–H in silicon had the wrong sign, and no metal's line was checked."], "members": [{"member": "Al_Ga–Sn_Ga(+1)", "note": "The O is on or near a site of its own, 2.1 Å from the nearest part of the defect, and has 2 Ga at 1.90 to 2.07 Å, 1 Al at 2.05 Å and 1 Sn at 2.11 Å. The site of Ga that holds Al is of kind 2 of 2, which has 6 O at 1.94 to 2.07 Å in the perfect crystal. The site of Ga that holds Sn is of kind 2 of 2, which has 6 O at 1.94 to 2.07 Å in the perfect crystal.", "r²SCAN": 0.74, "HSE06": 0.75, "PBEsol": 0.69}, {"member": "Be_Ga–Sn_Ga(0)", "note": "The O is on or near a site of its own, 1.9 Å from the nearest part of the defect, and has 1 Be at 1.91 Å, 1 Sn at 2.04 Å and 2 Ga at 2.09 to 2.10 Å. The site of Ga that holds Be is of kind 1 of 2, which has 4 O at 1.84 to 1.87 Å in the perfect crystal. The site of Ga that holds Sn is of kind 2 of 2, which has 6 O at 1.94 to 2.08 Å in the perfect crystal. Another O's initial-state shift in r²SCAN is the other way, +0.43 eV against this one's -0.30.", "r²SCAN": -0.39, "HSE06": -0.4, "PBEsol": -0.38}, {"member": "Ca_Ga–Sn_Ga(0)", "note": "The O is on or near a site of its own, 2.1 Å from the nearest part of the defect, and has 2 Ga at 1.87 to 2.07 Å, 1 Sn at 2.07 Å and 1 Ca at 2.30 Å. The site of Ga that holds Ca is of kind 2 of 2, which has 6 O at 1.94 to 2.07 Å in the perfect crystal. The site of Ga that holds Sn is of kind 2 of 2, which has 6 O at 1.94 to 2.07 Å in the perfect crystal.", "r²SCAN": 0.01, "HSE06": 0.02, "PBEsol": -0.03}, {"member": "In_Ga–Sn_Ga(+1)", "note": "The O is on or near a site of its own, 2.1 Å from the nearest part of the defect, and has 2 Ga at 1.89 to 2.12 Å, 1 Sn at 2.10 Å and 1 In at 2.19 Å. The site of Ga that holds In is of kind 2 of 2, which has 6 O at 1.94 to 2.07 Å in the perfect crystal. The site of Ga that holds Sn is of kind 2 of 2, which has 6 O at 1.94 to 2.07 Å in the perfect crystal.", "r²SCAN": 0.63, "HSE06": 0.65, "PBEsol": 0.58}, {"member": "Li_Ga–Sn_Ga(-1)", "note": "The O is on or near a site of its own, 2.0 Å from the nearest part of the defect, and has 1 Ga at 1.80 Å, 1 Sn at 1.97 Å and 1 Li at 2.07 Å. The site of Ga that holds Sn is of kind 2 of 2, which has 6 O at 1.94 to 2.07 Å in the perfect crystal. The site of Ga that holds Li is of kind 2 of 2, which has 6 O at 1.94 to 2.07 Å in the perfect crystal.", "r²SCAN": -0.78, "HSE06": -0.8, "PBEsol": -0.77}, {"member": "Mg_Ga–Sn_Ga(0)", "note": "The O is on or near a site of its own, 2.0 Å from the nearest part of the defect, and has 1 Ga at 1.82 Å, 1 Sn at 1.99 Å and 1 Mg at 2.04 Å. The site of Ga that holds Mg is of kind 2 of 2, which has 6 O at 1.94 to 2.07 Å in the perfect crystal. The site of Ga that holds Sn is of kind 2 of 2, which has 6 O at 1.94 to 2.07 Å in the perfect crystal. Another O's initial-state shift in r²SCAN is the other way, +0.45 eV against this one's -0.15.", "r²SCAN": -0.06, "HSE06": -0.07, "PBEsol": -0.09}], "agreement": {"margin": 0.1, "all methods": {"on_each_member's_sign": {"agree": 4, "disagree": 0, "too_close_to_tell": 2}, "on_each_pair's_order": {"agree": 13, "disagree": 0, "too_close_to_tell": 2}}, "HSE06 against r²SCAN": {"on_each_member's_sign": {"agree": 4, "disagree": 0, "too_close_to_tell": 2}, "on_each_pair's_order": {"agree": 13, "disagree": 0, "too_close_to_tell": 2}, "mean_difference": 0.0, "mean_absolute_difference_as_percent_of_the_mean_size": 3.1, "mean_absolute_difference_in_changes_between_members_as_percent_of_their_mean_size": 2.6}, "PBEsol against r²SCAN": {"on_each_member's_sign": {"agree": 4, "disagree": 0, "too_close_to_tell": 2}, "on_each_pair's_order": {"agree": 14, "disagree": 0, "too_close_to_tell": 1}, "mean_difference": -0.025, "mean_absolute_difference_as_percent_of_the_mean_size": 7.3, "mean_absolute_difference_in_changes_between_members_as_percent_of_their_mean_size": 4.6}}}]}